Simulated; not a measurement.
{"series": "Solutes and the host's own atoms diffusing along the Σ9 (114)[1-10] symmetric tilt boundary of Ir (fcc)", "what_changes": "the moving element", "about": "These values are gathered from the members' own records, and the series may have further members that aren't given here. A pair of members is compared in the methods that have both. The methods disagree on it if two put it in opposite orders, each by more than any stated margin, and it's otherwise too close to tell if one is within that margin. Signs are counted likewise. A percentage is null where the mean size is within the margin. Agreement between methods doesn't show that they're right.", "quantities": [{"quantity": "activation energy in the easiest direction, in eV", "methods_and_checks": [{"for": ["H", "B", "C", "N", "O", "F", "Mg", "Al", "Si", "P", "S", "Cl", "Ti", "Cu", "Zn", "Mo", "Ru", "Sn", "Ta", "W", "Ir's own atoms", "Th"], "about": "r²SCAN forms and saddles in the DFT code, from a learned potential's search, with the other methods as single points on those structures, scaled to their own lattices. They're at 0 K, with one defect in a small periodic cell. Each activation energy counts from the lowest state in its own cell, so a boundary that binds the mover can have a higher one than the crystal and still carry more. H, B, C, N and O were made to travel only as interstitials. This sort missed its lab check, of activation energies in metals. Differences between guests in one metal were off by 0.41 eV, or 148% of their measured size. Differences between metals' self-diffusion were off by 0.50 eV, or 54% of their measured size. Most guests' measurements are of the triple product, which includes segregation, and were compared with the route's top over the guest in the perfect crystal. The median of three of our higher-energy boundaries stood for a polycrystal. Each was taken in its easiest direction, though a real polycrystal needs the harder ones too."}, {"for": ["Mn", "Co"], "about": "r²SCAN forms and saddles in the DFT code, from a learned potential's search, with the other methods as single points on those structures, scaled to their own lattices. They're at 0 K, with one defect in a small periodic cell. Each activation energy counts from the lowest state in its own cell, so a boundary that binds the mover can have a higher one than the crystal and still carry more. H, B, C, N and O were made to travel only as interstitials. This sort missed its lab check, of activation energies in metals. Differences between guests in one metal were off by 0.41 eV, or 148% of their measured size. Differences between metals' self-diffusion were off by 0.50 eV, or 54% of their measured size. Most guests' measurements are of the triple product, which includes segregation, and were compared with the route's top over the guest in the perfect crystal. The median of three of our higher-energy boundaries stood for a polycrystal. Each was taken in its easiest direction, though a real polycrystal needs the harder ones too."}], "members": [{"member": "H", "r²SCAN": 0.12, "PBEsol": 0.14, "RPBE": 0.11}, {"member": "B", "r²SCAN": 0.59, "PBEsol": 0.68, "RPBE": 0.57}, {"member": "C", "r²SCAN": 0.77, "PBEsol": 0.63, "RPBE": 0.64}, {"member": "N", "r²SCAN": 0.93, "PBEsol": 0.84, "RPBE": 0.79}, {"member": "O", "r²SCAN": 0.83, "PBEsol": 0.54, "RPBE": 0.67}, {"member": "F", "r²SCAN": 0.98, "PBEsol": 0.84, "RPBE": 0.96}, {"member": "Mg", "note": "For Mg as an interstitial, or on a site beside an interstitial Ir atom, at the boundary: the host can rebuild around it into a structure that is 0.58 eV lower in r²SCAN, at the relaxations' settings. That was set aside, so its forms here are only metastable, and a route through rebuilt ones might have a lower top.", "r²SCAN": 2.51, "PBEsol": 2.74, "RPBE": 2.33}, {"member": "Al", "r²SCAN": 2.45, "PBEsol": 2.61, "RPBE": 2.26}, {"member": "Si", "r²SCAN": 1.45, "PBEsol": 1.78, "RPBE": 1.38}, {"member": "P", "r²SCAN": 1.08, "PBEsol": 1.1, "RPBE": 0.98}, {"member": "S", "r²SCAN": 0.96, "PBEsol": 0.94, "RPBE": 0.87}, {"member": "Cl", "r²SCAN": 1.98, "PBEsol": 2.0, "RPBE": 1.83}, {"member": "Ti", "note": "For Ti as an interstitial, or on a site beside an interstitial Ir atom, at the boundary: the host can rebuild around it into a structure that is 1.35 eV lower in r²SCAN, at the relaxations' settings. That was set aside, so its forms here are only metastable, and a route through rebuilt ones might have a lower top.", "r²SCAN": 2.67, "PBEsol": 2.86, "RPBE": 2.44}, {"member": "Mn", "r²SCAN": 2.66, "PBEsol": 2.9, "RPBE": 2.5}, {"member": "Co", "r²SCAN": 2.51, "PBEsol": 2.75, "RPBE": 2.34}, {"member": "Cu", "r²SCAN": 2.49, "PBEsol": 2.7, "RPBE": 2.33}, {"member": "Zn", "r²SCAN": 2.54, "PBEsol": 2.75, "RPBE": 2.36}, {"member": "Mo", "r²SCAN": 2.84, "PBEsol": 3.13, "RPBE": 2.66}, {"member": "Ru", "r²SCAN": 2.7, "PBEsol": 2.91, "RPBE": 2.46}, {"member": "Sn", "note": "For Sn as an interstitial, or on a site beside an interstitial Ir atom, at the boundary: the host can rebuild around it into a structure that is 0.99 eV lower in r²SCAN, at the relaxations' settings. That was set aside, so its forms here are only metastable, and a route through rebuilt ones might have a lower top.", "r²SCAN": 2.47, "PBEsol": 2.83, "RPBE": 2.32}, {"member": "Ta", "r²SCAN": 2.64, "PBEsol": 2.86, "RPBE": 2.43}, {"member": "W", "r²SCAN": 2.82, "PBEsol": 3.22, "RPBE": 2.71}, {"member": "Ir's own atoms", "r²SCAN": 2.23, "PBEsol": 2.45, "RPBE": 2.08}, {"member": "Th", "r²SCAN": 1.99, "PBEsol": 2.33, "RPBE": 1.9}], "agreement": {"margin": 0.05, "PBEsol against r²SCAN": {"on_each_member's_sign": {"agree": 24, "disagree": 0}, "on_each_pair's_order": {"agree": 248, "disagree": 3, "too_close_to_tell": 25}, "mean_difference": 0.138, "mean_absolute_difference_as_percent_of_the_mean_size": 10.4, "mean_absolute_difference_in_changes_between_members_as_percent_of_their_mean_size": 20.9}, "RPBE against r²SCAN": {"on_each_member's_sign": {"agree": 24, "disagree": 0}, "on_each_pair's_order": {"agree": 251, "disagree": 0, "too_close_to_tell": 25}, "mean_difference": -0.137, "mean_absolute_difference_as_percent_of_the_mean_size": 7.3, "mean_absolute_difference_in_changes_between_members_as_percent_of_their_mean_size": 7.4}}}, {"quantity": "segregation energy of the lowest state, in eV (negative where it's bound)", "methods_and_checks": [{"for": ["H", "B", "C", "N", "O", "F", "Mg", "Al", "Si", "P", "S", "Cl", "Ti", "Cu", "Zn", "Mo", "Ru", "Sn", "Ta", "W", "Th"], "about": "r²SCAN forms and saddles in the DFT code, from a learned potential's search, with the other methods as single points on those structures, scaled to their own lattices. They're at 0 K, with one defect in a small periodic cell. Each activation energy counts from the lowest state in its own cell, so a boundary that binds the mover can have a higher one than the crystal and still carry more. H, B, C, N and O were made to travel only as interstitials. This sort missed its lab check, of activation energies in metals. Differences between guests in one metal were off by 0.41 eV, or 148% of their measured size. Differences between metals' self-diffusion were off by 0.50 eV, or 54% of their measured size. Most guests' measurements are of the triple product, which includes segregation, and were compared with the route's top over the guest in the perfect crystal. The median of three of our higher-energy boundaries stood for a polycrystal. Each was taken in its easiest direction, though a real polycrystal needs the harder ones too."}, {"for": ["Mn", "Co"], "about": "r²SCAN forms and saddles in the DFT code, from a learned potential's search, with the other methods as single points on those structures, scaled to their own lattices. They're at 0 K, with one defect in a small periodic cell. Each activation energy counts from the lowest state in its own cell, so a boundary that binds the mover can have a higher one than the crystal and still carry more. H, B, C, N and O were made to travel only as interstitials. This sort missed its lab check, of activation energies in metals. Differences between guests in one metal were off by 0.41 eV, or 148% of their measured size. Differences between metals' self-diffusion were off by 0.50 eV, or 54% of their measured size. Most guests' measurements are of the triple product, which includes segregation, and were compared with the route's top over the guest in the perfect crystal. The median of three of our higher-energy boundaries stood for a polycrystal. Each was taken in its easiest direction, though a real polycrystal needs the harder ones too."}], "members": [{"member": "H", "r²SCAN": -0.8, "PBEsol": -0.77, "RPBE": -0.7}, {"member": "B", "r²SCAN": -1.68, "PBEsol": -1.89, "RPBE": -1.55}, {"member": "C", "r²SCAN": -1.83, "PBEsol": -1.74, "RPBE": -1.56}, {"member": "N", "r²SCAN": -1.54, "PBEsol": -1.75, "RPBE": -1.44}, {"member": "O", "r²SCAN": -1.52, "PBEsol": -1.56, "RPBE": -1.37}, {"member": "F", "r²SCAN": -1.66, "PBEsol": -1.58, "RPBE": -1.54}, {"member": "Mg", "note": "For Mg as an interstitial, or on a site beside an interstitial Ir atom, at the boundary: the host can rebuild around it into a structure that is 0.58 eV lower in r²SCAN, at the relaxations' settings. That was set aside, so its forms here are only metastable, and a route through rebuilt ones might have a lower top.", "r²SCAN": -0.72, "PBEsol": -0.79, "RPBE": -0.74}, {"member": "Al", "r²SCAN": -0.35, "PBEsol": -0.43, "RPBE": -0.36}, {"member": "Si", "r²SCAN": -0.88, "PBEsol": -0.9, "RPBE": -0.86}, {"member": "P", "r²SCAN": -2.23, "PBEsol": -2.13, "RPBE": -2.04}, {"member": "S", "r²SCAN": -1.75, "PBEsol": -1.78, "RPBE": -1.56}, {"member": "Cl", "r²SCAN": -1.98, "PBEsol": -2.09, "RPBE": -1.9}, {"member": "Ti", "note": "For Ti as an interstitial, or on a site beside an interstitial Ir atom, at the boundary: the host can rebuild around it into a structure that is 1.35 eV lower in r²SCAN, at the relaxations' settings. That was set aside, so its forms here are only metastable, and a route through rebuilt ones might have a lower top.", "r²SCAN": -0.4, "PBEsol": -0.45, "RPBE": -0.41}, {"member": "Mn", "r²SCAN": -0.34, "PBEsol": -0.15, "RPBE": -0.21}, {"member": "Co", "r²SCAN": -0.22, "PBEsol": -0.35, "RPBE": -0.26}, {"member": "Cu", "r²SCAN": -0.46, "PBEsol": -0.49, "RPBE": -0.43}, {"member": "Zn", "r²SCAN": -0.47, "PBEsol": -0.53, "RPBE": -0.47}, {"member": "Mo", "r²SCAN": -0.34, "PBEsol": -0.41, "RPBE": -0.32}, {"member": "Ru", "note": "For Ru in place of Ir, with one Ir vacancy, in the perfect crystal: the final single point at its highest point in any direction is magnetic, which lowers it by 0.11 eV in r²SCAN, and it wasn't relaxed in that state.", "r²SCAN": -0.02, "PBEsol": -0.02, "RPBE": -0.02}, {"member": "Sn", "note": "For Sn as an interstitial, or on a site beside an interstitial Ir atom, at the boundary: the host can rebuild around it into a structure that is 0.99 eV lower in r²SCAN, at the relaxations' settings. That was set aside, so its forms here are only metastable, and a route through rebuilt ones might have a lower top.", "r²SCAN": -1.16, "PBEsol": -1.3, "RPBE": -1.15}, {"member": "Ta", "r²SCAN": -0.58, "PBEsol": -0.67, "RPBE": -0.55}, {"member": "W", "r²SCAN": -0.35, "PBEsol": -0.45, "RPBE": -0.34}, {"member": "Th", "r²SCAN": -3.53, "PBEsol": -3.56, "RPBE": -3.23}], "agreement": {"margin": 0.05, "PBEsol against r²SCAN": {"on_each_member's_sign": {"agree": 22, "disagree": 0, "too_close_to_tell": 1}, "on_each_pair's_order": {"agree": 229, "disagree": 4, "too_close_to_tell": 20}, "mean_difference": -0.0426, "mean_absolute_difference_as_percent_of_the_mean_size": 7.9, "mean_absolute_difference_in_changes_between_members_as_percent_of_their_mean_size": 11.5}, "RPBE against r²SCAN": {"on_each_member's_sign": {"agree": 22, "disagree": 0, "too_close_to_tell": 1}, "on_each_pair's_order": {"agree": 234, "disagree": 0, "too_close_to_tell": 19}, "mean_difference": 0.0783, "mean_absolute_difference_as_percent_of_the_mean_size": 7.9, "mean_absolute_difference_in_changes_between_members_as_percent_of_their_mean_size": 11.3}}}, {"quantity": "activation energy in the easiest direction less the perfect crystal's, in eV", "methods_and_checks": [{"for": ["H", "B", "C", "N", "O", "F", "Mg", "Al", "Si", "P", "S", "Cl", "Ti", "Cu", "Zn", "Mo", "Ru", "Sn", "Ta", "W", "Ir's own atoms", "Th"], "about": "r²SCAN forms and saddles in the DFT code, from a learned potential's search, with the other methods as single points on those structures, scaled to their own lattices. They're at 0 K, with one defect in a small periodic cell. Each activation energy counts from the lowest state in its own cell, so a boundary that binds the mover can have a higher one than the crystal and still carry more. H, B, C, N and O were made to travel only as interstitials. This sort missed its lab check, of activation energies in metals. Differences between guests in one metal were off by 0.41 eV, or 148% of their measured size. Differences between metals' self-diffusion were off by 0.50 eV, or 54% of their measured size. Most guests' measurements are of the triple product, which includes segregation, and were compared with the route's top over the guest in the perfect crystal. The median of three of our higher-energy boundaries stood for a polycrystal. Each was taken in its easiest direction, though a real polycrystal needs the harder ones too."}, {"for": ["Mn", "Co"], "about": "r²SCAN forms and saddles in the DFT code, from a learned potential's search, with the other methods as single points on those structures, scaled to their own lattices. They're at 0 K, with one defect in a small periodic cell. Each activation energy counts from the lowest state in its own cell, so a boundary that binds the mover can have a higher one than the crystal and still carry more. H, B, C, N and O were made to travel only as interstitials. This sort missed its lab check, of activation energies in metals. Differences between guests in one metal were off by 0.41 eV, or 148% of their measured size. Differences between metals' self-diffusion were off by 0.50 eV, or 54% of their measured size. Most guests' measurements are of the triple product, which includes segregation, and were compared with the route's top over the guest in the perfect crystal. The median of three of our higher-energy boundaries stood for a polycrystal. Each was taken in its easiest direction, though a real polycrystal needs the harder ones too."}], "members": [{"member": "H", "r²SCAN": -0.18, "PBEsol": -0.29, "RPBE": -0.2}, {"member": "B", "r²SCAN": -1.81, "PBEsol": -1.82, "RPBE": -1.69}, {"member": "C", "r²SCAN": -0.77, "PBEsol": -1.11, "RPBE": -0.85}, {"member": "N", "r²SCAN": -1.33, "PBEsol": -1.26, "RPBE": -1.22}, {"member": "O", "r²SCAN": -2.04, "PBEsol": -2.11, "RPBE": -1.96}, {"member": "F", "r²SCAN": -1.96, "PBEsol": -2.43, "RPBE": -1.84}, {"member": "Mg", "note": "For Mg as an interstitial, or on a site beside an interstitial Ir atom, at the boundary: the host can rebuild around it into a structure that is 0.58 eV lower in r²SCAN, at the relaxations' settings. That was set aside, so its forms here are only metastable, and a route through rebuilt ones might have a lower top.", "r²SCAN": -1.75, "PBEsol": -1.85, "RPBE": -1.64}, {"member": "Al", "r²SCAN": -1.66, "PBEsol": -1.84, "RPBE": -1.59}, {"member": "Si", "r²SCAN": -1.76, "PBEsol": -1.82, "RPBE": -1.6}, {"member": "P", "r²SCAN": -1.05, "PBEsol": -1.49, "RPBE": -1.08}, {"member": "S", "r²SCAN": -1.76, "PBEsol": -2.08, "RPBE": -1.75}, {"member": "Cl", "r²SCAN": -1.21, "PBEsol": -1.47, "RPBE": -1.15}, {"member": "Ti", "note": "For Ti as an interstitial, or on a site beside an interstitial Ir atom, at the boundary: the host can rebuild around it into a structure that is 1.35 eV lower in r²SCAN, at the relaxations' settings. That was set aside, so its forms here are only metastable, and a route through rebuilt ones might have a lower top.", "r²SCAN": -1.77, "PBEsol": -1.93, "RPBE": -1.71}, {"member": "Mn", "r²SCAN": -1.62, "PBEsol": -1.64, "RPBE": -1.48}, {"member": "Co", "r²SCAN": -1.56, "PBEsol": -1.61, "RPBE": -1.47}, {"member": "Cu", "r²SCAN": -1.53, "PBEsol": -1.66, "RPBE": -1.48}, {"member": "Zn", "r²SCAN": -1.57, "PBEsol": -1.68, "RPBE": -1.52}, {"member": "Mo", "r²SCAN": -1.79, "PBEsol": -1.83, "RPBE": -1.71}, {"member": "Ru", "note": "For Ru in place of Ir, with one Ir vacancy, in the perfect crystal: the final single point at its highest point in any direction is magnetic, which lowers it by 0.11 eV in r²SCAN, and it wasn't relaxed in that state.", "r²SCAN": -1.72, "PBEsol": -1.99, "RPBE": -1.79}, {"member": "Sn", "note": "For Sn as an interstitial, or on a site beside an interstitial Ir atom, at the boundary: the host can rebuild around it into a structure that is 0.99 eV lower in r²SCAN, at the relaxations' settings. That was set aside, so its forms here are only metastable, and a route through rebuilt ones might have a lower top.", "r²SCAN": -1.41, "PBEsol": -1.38, "RPBE": -1.3}, {"member": "Ta", "r²SCAN": -1.73, "PBEsol": -1.87, "RPBE": -1.68}, {"member": "W", "r²SCAN": -2.04, "PBEsol": -1.95, "RPBE": -1.87}, {"member": "Ir's own atoms", "r²SCAN": -2.1, "PBEsol": -2.25, "RPBE": -1.99}, {"member": "Th", "r²SCAN": -1.01, "PBEsol": -1.05, "RPBE": -0.96}], "agreement": {"margin": 0.05, "PBEsol against r²SCAN": {"on_each_member's_sign": {"agree": 24, "disagree": 0}, "on_each_pair's_order": {"agree": 221, "disagree": 11, "too_close_to_tell": 44}, "mean_difference": -0.137, "mean_absolute_difference_as_percent_of_the_mean_size": 9.9, "mean_absolute_difference_in_changes_between_members_as_percent_of_their_mean_size": 35.6}, "RPBE against r²SCAN": {"on_each_member's_sign": {"agree": 24, "disagree": 0}, "on_each_pair's_order": {"agree": 234, "disagree": 2, "too_close_to_tell": 40}, "mean_difference": 0.0667, "mean_absolute_difference_as_percent_of_the_mean_size": 5.4, "mean_absolute_difference_in_changes_between_members_as_percent_of_their_mean_size": 15.8}}}, {"quantity": "activation energy of that mover's dilute flux in the easiest direction less the perfect crystal's, in eV (with the segregation energy counted)", "methods_and_checks": [{"for": ["H", "B", "C", "N", "O", "F", "Mg", "Al", "Si", "P", "S", "Cl", "Ti", "Cu", "Zn", "Mo", "Ru", "Sn", "Ta", "W", "Th"], "about": "r²SCAN forms and saddles in the DFT code, from a learned potential's search, with the other methods as single points on those structures, scaled to their own lattices. They're at 0 K, with one defect in a small periodic cell. Each activation energy counts from the lowest state in its own cell, so a boundary that binds the mover can have a higher one than the crystal and still carry more. H, B, C, N and O were made to travel only as interstitials. This sort missed its lab check, of activation energies in metals. Differences between guests in one metal were off by 0.41 eV, or 148% of their measured size. Differences between metals' self-diffusion were off by 0.50 eV, or 54% of their measured size. Most guests' measurements are of the triple product, which includes segregation, and were compared with the route's top over the guest in the perfect crystal. The median of three of our higher-energy boundaries stood for a polycrystal. Each was taken in its easiest direction, though a real polycrystal needs the harder ones too."}, {"for": ["Mn", "Co"], "about": "r²SCAN forms and saddles in the DFT code, from a learned potential's search, with the other methods as single points on those structures, scaled to their own lattices. They're at 0 K, with one defect in a small periodic cell. Each activation energy counts from the lowest state in its own cell, so a boundary that binds the mover can have a higher one than the crystal and still carry more. H, B, C, N and O were made to travel only as interstitials. This sort missed its lab check, of activation energies in metals. Differences between guests in one metal were off by 0.41 eV, or 148% of their measured size. Differences between metals' self-diffusion were off by 0.50 eV, or 54% of their measured size. Most guests' measurements are of the triple product, which includes segregation, and were compared with the route's top over the guest in the perfect crystal. The median of three of our higher-energy boundaries stood for a polycrystal. Each was taken in its easiest direction, though a real polycrystal needs the harder ones too."}], "members": [{"member": "H", "r²SCAN": -0.98, "PBEsol": -1.06, "RPBE": -0.91}, {"member": "B", "r²SCAN": -3.49, "PBEsol": -3.71, "RPBE": -3.24}, {"member": "C", "r²SCAN": -2.6, "PBEsol": -2.85, "RPBE": -2.41}, {"member": "N", "r²SCAN": -2.87, "PBEsol": -3.01, "RPBE": -2.66}, {"member": "O", "r²SCAN": -3.56, "PBEsol": -3.66, "RPBE": -3.33}, {"member": "F", "r²SCAN": -3.62, "PBEsol": -4.0, "RPBE": -3.39}, {"member": "Mg", "note": "For Mg as an interstitial, or on a site beside an interstitial Ir atom, at the boundary: the host can rebuild around it into a structure that is 0.58 eV lower in r²SCAN, at the relaxations' settings. That was set aside, so its forms here are only metastable, and a route through rebuilt ones might have a lower top.", "r²SCAN": -2.47, "PBEsol": -2.63, "RPBE": -2.38}, {"member": "Al", "r²SCAN": -2.01, "PBEsol": -2.27, "RPBE": -1.95}, {"member": "Si", "r²SCAN": -2.64, "PBEsol": -2.72, "RPBE": -2.46}, {"member": "P", "r²SCAN": -3.28, "PBEsol": -3.62, "RPBE": -3.12}, {"member": "S", "r²SCAN": -3.5, "PBEsol": -3.85, "RPBE": -3.31}, {"member": "Cl", "r²SCAN": -3.2, "PBEsol": -3.56, "RPBE": -3.05}, {"member": "Ti", "note": "For Ti as an interstitial, or on a site beside an interstitial Ir atom, at the boundary: the host can rebuild around it into a structure that is 1.35 eV lower in r²SCAN, at the relaxations' settings. That was set aside, so its forms here are only metastable, and a route through rebuilt ones might have a lower top.", "r²SCAN": -2.17, "PBEsol": -2.38, "RPBE": -2.12}, {"member": "Mn", "r²SCAN": -1.95, "PBEsol": -1.79, "RPBE": -1.69}, {"member": "Co", "r²SCAN": -1.78, "PBEsol": -1.96, "RPBE": -1.72}, {"member": "Cu", "r²SCAN": -1.99, "PBEsol": -2.16, "RPBE": -1.91}, {"member": "Zn", "r²SCAN": -2.04, "PBEsol": -2.21, "RPBE": -1.99}, {"member": "Mo", "r²SCAN": -2.13, "PBEsol": -2.25, "RPBE": -2.03}, {"member": "Ru", "note": "For Ru in place of Ir, with one Ir vacancy, in the perfect crystal: the final single point at its highest point in any direction is magnetic, which lowers it by 0.11 eV in r²SCAN, and it wasn't relaxed in that state.", "r²SCAN": -1.73, "PBEsol": -2.01, "RPBE": -1.81}, {"member": "Sn", "note": "For Sn as an interstitial, or on a site beside an interstitial Ir atom, at the boundary: the host can rebuild around it into a structure that is 0.99 eV lower in r²SCAN, at the relaxations' settings. That was set aside, so its forms here are only metastable, and a route through rebuilt ones might have a lower top.", "r²SCAN": -2.57, "PBEsol": -2.68, "RPBE": -2.46}, {"member": "Ta", "r²SCAN": -2.31, "PBEsol": -2.55, "RPBE": -2.24}, {"member": "W", "r²SCAN": -2.39, "PBEsol": -2.4, "RPBE": -2.22}, {"member": "Th", "r²SCAN": -4.54, "PBEsol": -4.62, "RPBE": -4.2}], "agreement": {"margin": 0.05, "PBEsol against r²SCAN": {"on_each_member's_sign": {"agree": 23, "disagree": 0}, "on_each_pair's_order": {"agree": 233, "disagree": 4, "too_close_to_tell": 16}, "mean_difference": -0.18, "mean_absolute_difference_as_percent_of_the_mean_size": 7.4, "mean_absolute_difference_in_changes_between_members_as_percent_of_their_mean_size": 15.4}, "RPBE against r²SCAN": {"on_each_member's_sign": {"agree": 23, "disagree": 0}, "on_each_pair's_order": {"agree": 237, "disagree": 1, "too_close_to_tell": 15}, "mean_difference": 0.14, "mean_absolute_difference_as_percent_of_the_mean_size": 5.7, "mean_absolute_difference_in_changes_between_members_as_percent_of_their_mean_size": 11.6}}}]}